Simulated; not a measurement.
{"formula": "BaCu6Sn2", "space_group": "P4/mmm", "property": "orbital make-up of the electronic states", "method": {"name": "r²SCAN, with Löwdin's projections of the states", "program": "our DFT code", "known_error": "In our tests on 61 crystals, our DFT code and VASP agreed within 0.05 eV on a centre and 1 point on a share nine times in ten, but another choice of orbitals often changes a share by 10 to 60% of itself, and typically moves a centre by 0.1 eV, or by 0.3 for an early metal's d and 0.7 for a metal's p."}, "notes": ["Our DFT code projects the states on free atoms' orbitals, made orthogonal by Löwdin's method, and our own script averages over energy, so counts and shares are approximate.", "A shell's centre is the mean energy of the middle 80% of its filled states, over all its element's atoms, and its marks are the means around their 10% and 90% points. Its count includes its share of the bonds, so a formally empty shell has one too.", "Energies are from the Fermi level, and states are counted down to −12 eV, or −17 for Ba 5p, Sn 5s and Sn 5p. A shell may have gaps between its marks, so its centre is a mean and needn't be a level. Weight in a distant band can pull a mark far out, and the centre too.", "Densities of states are of both spins, and are converged to about 5%, except beside narrow peaks and in dips. Those at the Fermi level are averaged over about 0.1 eV, so beside a steep edge they take in its tail.", "The rest of the states lies in shells that aren't named, such as most elements' outer s, or in no orbital, as between the atoms. Most metals' empty p shells aren't projected on, so their neighbours' counts and shares take in part of that weight.", "The empty d shell of Ba is projected on for the shares, and not for the counts.", "The d shell of Ba is wide enough to take in part of the neighbours' states, so its weight at the Fermi level can be too high.", "These states are calculated without spin–orbit coupling, which would split Ba 5p and Sn 5p."], "values": {"filled_shells": {"Ba 5p": {"electrons_per_atom": 6.0, "centre_eV": -13.56, "lower_mark_eV": -13.8, "upper_mark_eV": -12.7}, "Cu 3d": {"electrons_per_atom": 9.8, "centre_eV": -2.91, "lower_mark_eV": -4.2, "upper_mark_eV": -1.9}, "Sn 5s": {"electrons_per_atom": 1.6, "centre_eV": -7.45, "lower_mark_eV": -9.2, "upper_mark_eV": -2.6}, "Sn 5p": {"electrons_per_atom": 3.5, "centre_eV": -2.58, "lower_mark_eV": -6.0, "upper_mark_eV": -0.5}}, "states_at_the_fermi_level_per_eV_per_atom": 0.33, "mean_states_per_eV_per_atom_in_ranges_from_the_fermi_level": {"−1.5 to 0 eV": 0.46, "−0.3 to 0 eV": 0.36, "0 to 0.3 eV": 0.3, "0 to 1.5 eV": 0.33}, "shares_at_the_fermi_level_percent": {"Sn 5p": 34, "Cu 3d": 21, "Ba 5d": 15, "Sn 5s": 4, "the rest": 26}, "states_at_the_fermi_level_per_eV_per_atom_of_its_element": {"Ba 5d": 0.46, "Cu 3d": 0.1, "Sn 5s": 0.054, "Sn 5p": 0.52}}, "structure": {"cell": {"a": 4.41, "c": 8.554}, "sites": [["Ba", "1a", 0, 0, 0], ["Cu", "1b", 0, 0, 0.5], ["Cu", "1d", 0.5, 0.5, 0.5], ["Cu", "4i", 0, 0.5, 0.3536], ["Sn", "2h", 0.5, 0.5, 0.1875]], "relaxed_in": "r²SCAN", "starting_structure": "a guess, made by putting other elements into a known structure and scaling its cell"}, "ground_state": {"method": "r²SCAN", "program": "our DFT code", "energy_above_hull_meV_per_atom": 134, "magnetic_order": "none"}, "notes_on_the_results": {"notes": ["Within 1.5 eV of the Fermi level the density of states, per eV and atom and averaged over about 0.1 eV, is highest (0.61) at −1.15 eV. Within 1.5 eV of the Fermi level it is lowest (0.26) at the upper end of that range."]}, "run_times": {"this_property": ["Our DFT code, r²SCAN single point with density of states, 2 runs (9 atoms, 256 k-points, 1,800-point k-mesh for the density of states): 16 to 17 s each on 16 vCPUs (AMD EPYC).", "Of these, the runs added for the analysis of the shells (methods run: r²SCAN) used 4.3 vCPU-minutes.", "Of these, the runs added for the analysis of the Fermi level (methods run: r²SCAN) used 4.5 vCPU-minutes.", "A calculation may also rest on runs that weren't added for it."]}}